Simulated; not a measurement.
{"formula": "Ca3Ga2As4", "space_group": "C2/c", "property": "Bader charges", "method": {"name": "r²SCAN, with Bader's analysis of the density", "program": "our DFT code", "known_error": "In our tests on over 100 crystals, our DFT code's and VASP's mean charges of an element differed by 0.01 e in the median, and by about 0.3 e at most, in perchlorates, where our DFT code's match a calculation with all the electrons."}, "notes": ["Sites are numbered by element in the order of the structure's list, and are given only where an element's atoms differ by 0.05 e or more.", "A Bader charge is not an oxidation state: in a salt it's usually smaller, and in an alloy it also counts how the atoms share the space.", "Our own script averages the atoms' charges, and gives any maximum of the density on a bond between two like atoms of a non-metal or metalloid to those atoms."], "caution": "The crystal's structure or ground state is in some doubt; see the notes after the results.", "values": {"mean_charges_e": {"Ca": 1.45, "Ga": 0.68, "As": -1.43}, "charges_of_unlike_sites_e": {"As1": -1.47, "As2": -1.38}, "mean_basin_volumes_Å3": {"Ca": 14.7, "Ga": 16.1, "As": 35.5}}, "structure": {"cell": {"a": 12.973, "b": 10.153, "c": 6.635, "beta": 91.48}, "sites": [["Ca", "4e", 0, 0.1007, 0.25], ["Ca", "8f", 0.1226, 0.3742, 0.98], ["Ga", "8f", 0.2028, 0.1213, 0.5912], ["As", "8f", 0.112, 0.3291, 0.4789], ["As", "8f", 0.1522, 0.0902, 0.9397]], "relaxed_in": "r²SCAN", "starting_structure": "a guess, made by putting other elements into another crystal's structure, and relaxing or resizing it with learned potentials"}, "ground_state": {"method": "r²SCAN", "program": "our DFT code", "energy_above_hull_meV_per_atom": 11, "magnetic_order": "none"}, "notes_on_the_results": {"notes": ["The remaining notes are on the crystal's structure and ground state.", "The crystal lies 11 meV per atom above another structure of this formula, one built by analogy with a form of Ca₃In₂As₄, in space group Pnnm.", "At its size, the gap in r²SCAN is typically 20 to 40% too narrow, by our tests, and can be under half the real one."]}, "run_times": {"this_property": ["Our DFT code, r²SCAN single point with Bader charges (18 atoms, 90 k-points): 19 s on 16 vCPUs (AMD EPYC)."]}}